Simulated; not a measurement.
{"property": "nucleation of a metal on a surface: a small cluster, flat against heaped", "metal": "Au", "atoms": 5, "substrate": "TiN(111), with a full layer of F in the places of the next N", "series": ["Au clusters on TiN(111), with a full layer of F in the places of the next N, by the number of atoms", "Clusters of 5 atoms on TiN(111), with a full layer of F in the places of the next N, by the metal", "Clusters of 5 Au atoms, by the substrate"], "slab": "The slab was cut from the bulk crystal, with 7 atomic layers, of which 4 are Ti. The lowest 3 are held at the bulk's places. A held layer of O covers its back. Its cell has 108 atoms. The full, ordered layer is an idealised ending.", "method": "Plane-wave PAW DFT, with a dipole correction, a 3×3 k-mesh and 0.15 eV of Gaussian smearing, from which the energies are extrapolated to none. r²SCAN+rVV10 (cutoff 570 eV) chose the structures. RPBE (510 eV) and PBEsol (510 eV) relaxed those again wherever they give a value, with no wider search. All are on r²SCAN+rVV10's lattice. In the DFT code each final energy had a search for lower electronic states with collinear spins, which doesn't try every magnetic order. There is no spin–orbit, zero-point or thermal term, and no vibrations were calculated. The free atom is in each method's lowest state, which needn't be the real atom's.", "search": "The learned potentials PET-MAD-S v1.6.0 and PET-OMat-S v1.0.0 (with D3) and a third one relaxed 470 random, grown and altered starts, and any that split or came within 4.3 Å of its periodic image was dropped. r²SCAN+rVV10 at 450 eV on a 2×2 k-mesh shifted off Γ began to relax 22 of their low structures, and went on with 11, of which 4 had the full settings. A potential also chose some of the relaxations' steps, but every structure here ends on DFT's own forces (at most 0.06 eV/Å, or 0.08 in the other relaxed methods).", "definitions": "A cluster is heaped if an atom sits on top of others, or stands over 1.2 Å above one and clearly further from the slab, so an upright one counts. Any other is called flat, and can be tilted, puckered or even three-dimensional. Either may be a saddle. One under which a bond of the slab has parted counts apart, as reacted. Reactions, alloying and defects weren't searched for. But for their difference, the energies are of the lower of flat and heaped, and a positive binding is a gain.", "known_errors": "This method missed our own marks against measurements. In r²SCAN+rVV10, dimers' binding on metals had a median error of 47% (0.09 eV; always guessing the measured median gives 34%), too strong in 6 of 14, with the right sign in 10 of 11 changes over 0.1 eV. Lone atoms' binding, nearly all on metals, had a median error of 26% (0.53 eV; always guessing the measured median gives 15%), too strong in 21 of 26, with the right sign in 48 of 62 changes over 0.1 eV. Whether the flat cluster of six is the lower gave the observed wetting in 50 of 59 pairs, and wrongly said 'wets' in 9 and 'does not wet' in 0, while guessing that metals alone are wetted gets 50. No nitride, silica or passivated face was among these. A search of twice the effort from another seed, on 25 random pairs of this sort, ended over 0.1 eV lower for 8 of 129 structures and as much higher for 1 (by at most 1.2 eV, or 11% of that one's binding against free atoms). It found 6 forms that the first hadn't, and missed 3. With a denser mesh (and a metal one layer thicker) or a wider sheet, the binding per atom of 12 clusters of four against free atoms moved by at most 0.09 eV (2%). Heaped less flat moved by at most 0.11 eV (10% of its mean size), but for one case whose new search missed the lowest heap, by 2.0 eV.", "doubts": ["Some of these results are doubtful; see the notes after them."], "energies_eV": {"heaped less flat, for the whole cluster (positive if flat is lower)": {"r²SCAN+rVV10": 0.41, "PBEsol": 0.05}, "binding per atom, against lone adatoms": {"r²SCAN+rVV10": 1.57, "RPBE": 1.4, "PBEsol": 1.67}, "binding of the last atom, against a lone adatom": {"r²SCAN+rVV10": 2.31, "RPBE": 1.83, "PBEsol": 2.33}, "energy per atom over the bulk metal": {"r²SCAN+rVV10": 1.74, "RPBE": 1.0, "PBEsol": 1.73}, "binding per atom, against free atoms": {"r²SCAN+rVV10": 2.08, "RPBE": 1.46, "PBEsol": 2.0}, "binding against two clusters, of 3 and 2 atoms": {"r²SCAN+rVV10": 2.52, "RPBE": 1.83, "PBEsol": 2.53}}, "agreement_on_the_sign": {"heaped less flat, for the whole cluster (positive if flat is lower)": "too close to tell, as a value is within 0.05 eV of zero", "binding per atom, against lone adatoms": "all 3 methods agree"}, "changes_of_form": ["In RPBE the heaped cluster became flat.", "Of the heaped structures that r²SCAN+rVV10 followed, 6 became flat. So the one that is given may be barely stable, or a saddle."], "structures_in_r²SCAN+rVV10": {"surface_cell_ang": [[10.35, 0.0], [-5.17, 8.96]], "flat": {"shape": "planar", "raised_atoms": 0, "distances_between_neighbours_ang": [2.58, 2.58, 2.63, 2.65, 2.66, 2.75, 2.75], "each_atom's_nearest_in_the_slab_ang": ["F 3.24", "F 3.24", "F 3.28", "F 3.25", "F 3.26"], "heights_over_the_clean_slab's_highest_atom_but_H_ang": [2.79, 2.81, 2.85, 2.85, 2.85], "largest_move_of_a_slab_atom_but_H_ang": 0.05, "bader_charge_e": -0.13, "atoms'_Hirshfeld_moments_muB": [0.2, 0.2, 0.1, 0.1, 0.1], "moment_of_the_cell_muB": 0.7, "work_function_eV": 5.23, "binding_within_the_cluster_lifted_off_and_frozen_eV": 9.44, "binding_of_that_frozen_cluster_to_the_slab_eV": 0.98, "distance_to_its_periodic_image_ang": 5.8, "atoms_from_its_middle_ang": ["Au 0.43 -1.89 -0.04", "Au -1.84 -0.57 -0.02", "Au 0.50 0.86 0.02", "Au -1.77 2.09 0.02", "Au 2.69 -0.50 0.02"], "nearest_slab_atoms_ang": ["F -0.29 -0.47 -2.87", "F -0.28 2.51 -2.84", "F 2.29 1.02 -2.84", "F 2.30 -2.00 -2.87", "F -2.90 1.01 -2.87", "F -0.30 -3.50 -2.82", "F -2.90 -1.99 -2.82", "F 4.89 -0.50 -2.82", "F -2.90 4.00 -2.82"]}, "heaped": {"shape": "planar", "raised_atoms": 3, "distances_between_neighbours_ang": [2.57, 2.59, 2.62, 2.63, 2.64, 2.69, 2.79], "each_atom's_nearest_in_the_slab_ang": ["F 2.72, F 2.99", "F 3.87", "F 5.18", "F 3.41", "F 5.93"], "heights_over_the_clean_slab's_highest_atom_but_H_ang": [2.33, 3.85, 4.95, 3.27, 5.88], "largest_move_of_a_slab_atom_but_H_ang": 0.05, "bader_charge_e": -0.07, "atoms'_Hirshfeld_moments_muB": [0.1, 0.1, 0.2, 0.2, 0.1], "moment_of_the_cell_muB": 0.8, "work_function_eV": 5.01, "binding_within_the_cluster_lifted_off_and_frozen_eV": 9.44, "binding_of_that_frozen_cluster_to_the_slab_eV": 0.57, "distance_to_its_periodic_image_ang": 5.8, "atoms_from_its_middle_ang": ["Au 0.00 -0.73 -1.73", "Au -1.34 -2.40 -0.21", "Au -0.36 -0.27 0.90", "Au 0.98 1.52 -0.78", "Au 0.72 1.87 1.82"], "nearest_slab_atoms_ang": ["F 1.34 -0.56 -4.09", "F -1.29 -2.07 -4.07", "F -1.29 0.96 -4.06"]}}, "lone_adatom": {"binding_against_the_free_atom_eV": {"r²SCAN+rVV10": 0.52, "RPBE": 0.06, "PBEsol": 0.33}, "in_r²SCAN+rVV10": {"each_atom's_nearest_in_the_slab_ang": ["Ti 2.65, F 2.74, F 2.74, F 2.74"], "heights_over_the_clean_slab's_highest_atom_but_H_ang": [1.76], "largest_move_of_a_slab_atom_but_H_ang": 0.36, "bader_charge_e": -0.42, "atoms'_Hirshfeld_moments_muB": [0.0], "moment_of_the_cell_muB": 0.5, "work_function_eV": 5.12}}, "free_atom's_unpaired_electrons": {"r²SCAN+rVV10": 1.0, "RPBE": 1.0, "PBEsol": 1.0}, "bulk_metal_cohesive_energy_eV": {"r²SCAN+rVV10": 3.82, "RPBE": 2.46, "PBEsol": 3.73}, "clean_slab_in_r²SCAN+rVV10": {"work_function_eV": 4.28}, "other_runs": "Those of the lone adatom, the clean slab and the other references are in this pair's record of two atoms, and each smaller cluster's in its own.", "notes_on_the_results": {"doubts": ["The lone adatom is only metastable. A separate search found one that stretches or opens a bond of the surface, and is more strongly bound by 0.71 eV in r²SCAN+rVV10 (58% of its binding).", "With 4 and 5 Au a learned potential gave a lower structure that came too near its periodic image, such as an endless chain, so a larger cell may hold a lower and longer shape.", "With 3 and 4 Au a reacted structure lies lower in r²SCAN+rVV10, so the intact ones that the energies use are only metastable.", "The program questioned the state or energy of the flat cluster in RPBE (unconfirmed_state)."]}, "run_times": ["relaxations with a learned potential, and not DFT, 5 runs (113 atoms): 2 to 21 s each on one shared H100.", "search for a cluster's structures on the learned potential PET-MAD-S v1.6.0 (113 atoms): 680 s on 8 vCPUs (AMD EPYC).", "search for a cluster's structures on the learned potential PET-OMat-S v1.0.0 (113 atoms): 557 s on 8 vCPUs (AMD EPYC).", "r²SCAN+rVV10 points of a first look at a cluster, in the DFT code, 7 runs (113 atoms): 87 to 293 s each on 8 vCPUs (AMD EPYC, AMD EPYC 9755, Intel Xeon).", "r²SCAN+rVV10 points of a first look at a cluster (first steps chosen on PET-OMat-S v1.0.0, corrected to them), in the DFT code, 8 runs (113 atoms): 142 to 346 s each on 8 vCPUs (AMD EPYC, AMD EPYC 9755, Intel Xeon).", "r²SCAN+rVV10 points of a first look at a cluster (first steps chosen on PET-MAD-S v1.6.0, corrected to them), in the DFT code, 7 runs (113 atoms): 152 to 263 s each on 8 vCPUs (AMD EPYC 9755, Intel Xeon).", "r²SCAN+rVV10 points that relax a cluster (first steps chosen on PET-MAD-S v1.6.0, corrected to them), in the DFT code, 6 runs (113 atoms): 240 to 1,487 s each on 8 vCPUs (AMD EPYC, Intel Xeon).", "r²SCAN+rVV10 points that relax a cluster, with the search for lower states (first steps chosen on PET-MAD-S v1.6.0, corrected to them), in the DFT code, 3 runs (113 atoms): 1,338 to 1,678 s each on 32 vCPUs (AMD EPYC, Intel Xeon).", "r²SCAN+rVV10 points that relax a cluster (first steps chosen on PET-OMat-S v1.0.0, corrected to them), in the DFT code (113 atoms): 258 s on 8 vCPUs (Intel Xeon).", "r²SCAN+rVV10 points that relax a cluster, with the search for lower states (first steps chosen on PET-OMat-S v1.0.0, corrected to them), in the DFT code (113 atoms): 5,576 s on 32 vCPUs (Intel Xeon).", "RPBE points that relax a cluster, with the search for lower states (first steps chosen on PET-MAD-S v1.6.0, corrected to them), in the DFT code (113 atoms): 967 s on 32 vCPUs (AMD EPYC).", "PBEsol points that relax a cluster, with the search for lower states (first steps chosen on PET-MAD-S v1.6.0, corrected to them), in the DFT code (113 atoms): 1,247 s on 32 vCPUs (Intel Xeon).", "r²SCAN+rVV10 single points of a cluster lifted off its slab, with the search for lower states, in the DFT code, 2 runs (5 atoms): 84 to 396 s each on 8 vCPUs (AMD EPYC, Intel Xeon).", "RPBE points that relax a cluster, with the search for lower states (first steps chosen on PET-OMat-S v1.0.0, corrected to them), in the DFT code (113 atoms): 878 s on 32 vCPUs (AMD EPYC).", "PBEsol points that relax a cluster, with the search for lower states (first steps chosen on PET-OMat-S v1.0.0, corrected to them), in the DFT code (113 atoms): 1,209 s on 32 vCPUs (AMD EPYC)."]}